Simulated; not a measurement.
{"formula": "BeS", "space_group": "R3m", "property": "infrared spectrum", "method": {"name": "r²SCAN, from the harmonic vibrations at Γ and the Born charges", "program": "dft", "known_error": "In our tests of r²SCAN on 200 measured infrared and Raman lines of 41 crystals, half of the frequencies were within 1.6% and nine in ten within 7%, soft ones worst, but no intensity was compared with a measurement."}, "notes": ["By symmetry, the optical modes are 39A1 + 39E, seen in both Raman and infrared spectra.", "Only a few kinds of bond are examined in naming a mode's motion, so it may also stretch others.", "The lines are at their harmonic, transverse frequencies. Stability away from Γ wasn't calculated. Intensities are areas, averaged over directions and for a mole of the formula as it's written. A relative one has the largest as 100. Brackets give the direction of the field that is absorbed. Only the main shares of the kinetic energy are given.", "The remaining notes are on the crystal's structure and ground state.", "The gap in r²SCAN is typically 20 to 30% too narrow, by our tests."], "values": {"infrared_active_lines": 78, "strongest_line_cm-1": 564, "its_intensity_km_per_mol": 727, "total_intensity_km_per_mol": 1152, "highest_polar_longitudinal_frequency_cm-1": 674, "lines": [{"frequency_cm-1": 30, "symmetry": "E (⊥ c)", "relative_intensity": 0, "raman_active": true, "kinetic_energy": "S 78%, Be 22%"}, {"frequency_cm-1": 30, "symmetry": "E (⊥ c)", "relative_intensity": 0, "raman_active": true, "kinetic_energy": "S 78%, Be 22%"}, {"frequency_cm-1": 56, "symmetry": "A1 (∥ c)", "relative_intensity": 0, "raman_active": true, "kinetic_energy": "S 78%, Be 22%"}, {"frequency_cm-1": 57, "symmetry": "A1 (∥ c)", "relative_intensity": 0, "raman_active": true, "kinetic_energy": "S 78%, Be 22%"}, {"frequency_cm-1": 59, "symmetry": "E (⊥ c)", "relative_intensity": 0, "raman_active": true, "kinetic_energy": "S 78%, Be 22%"}, {"frequency_cm-1": 59, "symmetry": "E (⊥ c)", "relative_intensity": 0, "raman_active": true, "kinetic_energy": "S 78%, Be 22%"}, {"frequency_cm-1": 85, "symmetry": "E (⊥ c)", "relative_intensity": 0, "raman_active": true, "kinetic_energy": "S 78%, Be 22%"}, {"frequency_cm-1": 86, "symmetry": "E (⊥ c)", "relative_intensity": 0, "raman_active": true, "kinetic_energy": "S 78%, Be 22%"}, {"frequency_cm-1": 108, "symmetry": "E (⊥ c)", "relative_intensity": 0, "raman_active": true, "kinetic_energy": "S 79%, Be 21%"}, {"frequency_cm-1": 109, "symmetry": "E (⊥ c)", "relative_intensity": 0, "raman_active": true, "kinetic_energy": "S 79%, Be 21%"}, {"frequency_cm-1": 112, "symmetry": "A1 (∥ c)", "relative_intensity": 0, "raman_active": true, "kinetic_energy": "S 79%, Be 21%"}, {"frequency_cm-1": 112, "symmetry": "A1 (∥ c)", "relative_intensity": 0, "raman_active": true, "kinetic_energy": "S 79%, Be 21%"}, {"frequency_cm-1": 128, "symmetry": "E (⊥ c)", "relative_intensity": 0, "raman_active": true, "kinetic_energy": "S 79%, Be 21%"}, {"frequency_cm-1": 128, "symmetry": "E (⊥ c)", "relative_intensity": 0, "raman_active": true, "kinetic_energy": "S 79%, Be 21%"}, {"frequency_cm-1": 143, "symmetry": "E (⊥ c)", "relative_intensity": 0, "raman_active": true, "kinetic_energy": "S 79%, Be 21%"}, {"frequency_cm-1": 144, "symmetry": "E (⊥ c)", "relative_intensity": 0, "raman_active": true, "kinetic_energy": "S 79%, Be 21%"}, {"frequency_cm-1": 155, "symmetry": "E (⊥ c)", "relative_intensity": 0, "raman_active": true, "kinetic_energy": "S 80%, Be 20%"}, {"frequency_cm-1": 155, "symmetry": "E (⊥ c)", "relative_intensity": 0, "raman_active": true, "kinetic_energy": "S 80%, Be 20%"}, {"frequency_cm-1": 163, "symmetry": "E (⊥ c)", "relative_intensity": 0, "raman_active": true, "kinetic_energy": "S 80%, Be 20%"}, {"frequency_cm-1": 164, "symmetry": "E (⊥ c)", "relative_intensity": 0, "raman_active": true, "kinetic_energy": "S 80%, Be 20%"}, {"frequency_cm-1": 165, "symmetry": "A1 (∥ c)", "relative_intensity": 0, "raman_active": true, "kinetic_energy": "S 80%, Be 20%"}, {"frequency_cm-1": 165, "symmetry": "A1 (∥ c)", "relative_intensity": 0, "raman_active": true, "kinetic_energy": "S 80%, Be 20%"}, {"frequency_cm-1": 168, "symmetry": "E (⊥ c)", "relative_intensity": 0, "raman_active": true, "kinetic_energy": "S 80%, Be 20%"}, {"frequency_cm-1": 169, "symmetry": "E (⊥ c)", "relative_intensity": 0, "raman_active": true, "kinetic_energy": "S 80%, Be 20%"}, {"frequency_cm-1": 170, "symmetry": "E (⊥ c)", "relative_intensity": 0, "raman_active": true, "kinetic_energy": "S 80%, Be 20%"}, {"frequency_cm-1": 214, "symmetry": "A1 (∥ c)", "relative_intensity": 0, "raman_active": true, "kinetic_energy": "S 82%, Be 18%"}, {"frequency_cm-1": 215, "symmetry": "A1 (∥ c)", "relative_intensity": 0, "raman_active": true, "kinetic_energy": "S 82%, Be 18%"}, {"frequency_cm-1": 259, "symmetry": "A1 (∥ c)", "relative_intensity": 0, "raman_active": true, "kinetic_energy": "S 85%, Be 15%"}, {"frequency_cm-1": 260, "symmetry": "A1 (∥ c)", "relative_intensity": 0, "raman_active": true, "kinetic_energy": "S 85%, Be 15%"}, {"frequency_cm-1": 299, "symmetry": "A1 (∥ c)", "relative_intensity": 0, "raman_active": true, "kinetic_energy": "S 88%"}, {"frequency_cm-1": 299, "symmetry": "A1 (∥ c)", "relative_intensity": 0, "raman_active": true, "kinetic_energy": "S 88%"}, {"frequency_cm-1": 332, "symmetry": "A1 (∥ c)", "relative_intensity": 0, "raman_active": true, "kinetic_energy": "S 92%"}, {"frequency_cm-1": 332, "symmetry": "A1 (∥ c)", "relative_intensity": 0, "raman_active": true, "kinetic_energy": "S 92%"}, {"frequency_cm-1": 357, "symmetry": "A1 (∥ c)", "relative_intensity": 0, "raman_active": true, "kinetic_energy": "S 95%"}, {"frequency_cm-1": 357, "symmetry": "A1 (∥ c)", "relative_intensity": 0, "raman_active": true, "kinetic_energy": "S 95%"}, {"frequency_cm-1": 372, "symmetry": "A1 (∥ c)", "relative_intensity": 0, "raman_active": true, "kinetic_energy": "S 99%"}, {"frequency_cm-1": 373, "symmetry": "A1 (∥ c)", "relative_intensity": 0, "raman_active": true, "kinetic_energy": "S 99%"}, {"frequency_cm-1": 378, "symmetry": "A1 (∥ c)", "relative_intensity": 0, "raman_active": true, "kinetic_energy": "S 100%"}, {"frequency_cm-1": 536, "symmetry": "E (⊥ c)", "relative_intensity": 0, "raman_active": true, "kinetic_energy": "Be 81%, S 19%", "motion": "stretches Be–S"}, {"frequency_cm-1": 540, "symmetry": "E (⊥ c)", "relative_intensity": 0, "raman_active": true, "kinetic_energy": "Be 80%, S 20%", "motion": "stretches Be–S"}, {"frequency_cm-1": 543, "symmetry": "E (⊥ c)", "relative_intensity": 0, "raman_active": true, "kinetic_energy": "Be 80%, S 20%", "motion": "stretches Be–S"}, {"frequency_cm-1": 543, "symmetry": "E (⊥ c)", "relative_intensity": 0, "raman_active": true, "kinetic_energy": "Be 80%, S 20%", "motion": "stretches Be–S"}, {"frequency_cm-1": 543, "symmetry": "E (⊥ c)", "relative_intensity": 0, "raman_active": true, "kinetic_energy": "Be 80%, S 20%", "motion": "stretches Be–S"}, {"frequency_cm-1": 544, "symmetry": "E (⊥ c)", "relative_intensity": 0, "raman_active": true, "kinetic_energy": "Be 80%, S 20%", "motion": "stretches Be–S"}, {"frequency_cm-1": 545, "symmetry": "E (⊥ c)", "relative_intensity": 0, "raman_active": true, "kinetic_energy": "Be 80%, S 20%", "motion": "stretches Be–S"}, {"frequency_cm-1": 546, "symmetry": "E (⊥ c)", "relative_intensity": 0, "raman_active": true, "kinetic_energy": "Be 79%, S 21%", "motion": "stretches Be–S"}, {"frequency_cm-1": 547, "symmetry": "E (⊥ c)", "relative_intensity": 0, "raman_active": true, "kinetic_energy": "Be 79%, S 21%", "motion": "stretches Be–S"}, {"frequency_cm-1": 549, "symmetry": "E (⊥ c)", "relative_intensity": 0, "raman_active": true, "kinetic_energy": "Be 79%, S 21%", "motion": "stretches Be–S"}, {"frequency_cm-1": 550, "symmetry": "E (⊥ c)", "relative_intensity": 0, "raman_active": true, "kinetic_energy": "Be 79%, S 21%", "motion": "stretches Be–S"}, {"frequency_cm-1": 553, "symmetry": "E (⊥ c)", "relative_intensity": 0, "raman_active": true, "kinetic_energy": "Be 79%, S 21%", "motion": "stretches Be–S"}, {"frequency_cm-1": 554, "symmetry": "E (⊥ c)", "relative_intensity": 0, "raman_active": true, "kinetic_energy": "Be 79%, S 21%", "motion": "stretches Be–S"}, {"frequency_cm-1": 557, "symmetry": "E (⊥ c)", "relative_intensity": 0, "raman_active": true, "kinetic_energy": "Be 78%, S 22%", "motion": "stretches Be–S"}, {"frequency_cm-1": 557, "symmetry": "E (⊥ c)", "relative_intensity": 0, "raman_active": true, "kinetic_energy": "Be 78%, S 22%", "motion": "stretches Be–S"}, {"frequency_cm-1": 561, "symmetry": "E (⊥ c)", "relative_intensity": 0, "raman_active": true, "kinetic_energy": "Be 78%, S 22%", "motion": "stretches Be–S"}, {"frequency_cm-1": 561, "symmetry": "E (⊥ c)", "relative_intensity": 0, "raman_active": true, "kinetic_energy": "Be 78%, S 22%", "motion": "stretches Be–S"}, {"frequency_cm-1": 563, "symmetry": "A1 (∥ c)", "relative_intensity": 53, "raman_active": true, "kinetic_energy": "Be 78%, S 22%", "motion": "stretches Be–S"}, {"frequency_cm-1": 563, "symmetry": "E (⊥ c)", "relative_intensity": 5, "raman_active": true, "kinetic_energy": "Be 78%, S 22%", "motion": "stretches Be–S"}, {"frequency_cm-1": 563, "symmetry": "E (⊥ c)", "relative_intensity": 0, "raman_active": true, "kinetic_energy": "Be 78%, S 22%", "motion": "stretches Be–S"}, {"frequency_cm-1": 564, "symmetry": "E (⊥ c)", "relative_intensity": 100, "raman_active": true, "kinetic_energy": "Be 78%, S 22%", "motion": "stretches Be–S"}, {"frequency_cm-1": 615, "symmetry": "A1 (∥ c)", "relative_intensity": 0, "raman_active": true, "kinetic_energy": "Be 99%", "motion": "stretches Be–S"}, {"frequency_cm-1": 618, "symmetry": "A1 (∥ c)", "relative_intensity": 0, "raman_active": true, "kinetic_energy": "Be 99%", "motion": "stretches Be–S"}, {"frequency_cm-1": 619, "symmetry": "A1 (∥ c)", "relative_intensity": 0, "raman_active": true, "kinetic_energy": "Be 99%", "motion": "stretches Be–S"}, {"frequency_cm-1": 624, "symmetry": "A1 (∥ c)", "relative_intensity": 0, "raman_active": true, "kinetic_energy": "Be 96%", "motion": "stretches Be–S"}, {"frequency_cm-1": 624, "symmetry": "A1 (∥ c)", "relative_intensity": 0, "raman_active": true, "kinetic_energy": "Be 95%", "motion": "stretches Be–S"}, {"frequency_cm-1": 631, "symmetry": "A1 (∥ c)", "relative_intensity": 0, "raman_active": true, "kinetic_energy": "Be 91%", "motion": "stretches Be–S"}, {"frequency_cm-1": 632, "symmetry": "A1 (∥ c)", "relative_intensity": 0, "raman_active": true, "kinetic_energy": "Be 92%", "motion": "stretches Be–S"}, {"frequency_cm-1": 640, "symmetry": "A1 (∥ c)", "relative_intensity": 0, "raman_active": true, "kinetic_energy": "Be 88%", "motion": "stretches Be–S"}, {"frequency_cm-1": 641, "symmetry": "A1 (∥ c)", "relative_intensity": 0, "raman_active": true, "kinetic_energy": "Be 88%", "motion": "stretches Be–S"}, {"frequency_cm-1": 649, "symmetry": "A1 (∥ c)", "relative_intensity": 0, "raman_active": true, "kinetic_energy": "Be 85%, S 15%", "motion": "stretches Be–S"}, {"frequency_cm-1": 650, "symmetry": "A1 (∥ c)", "relative_intensity": 0, "raman_active": true, "kinetic_energy": "Be 85%, S 15%", "motion": "stretches Be–S"}, {"frequency_cm-1": 657, "symmetry": "A1 (∥ c)", "relative_intensity": 0, "raman_active": true, "kinetic_energy": "Be 82%, S 18%", "motion": "stretches Be–S"}, {"frequency_cm-1": 658, "symmetry": "A1 (∥ c)", "relative_intensity": 0, "raman_active": true, "kinetic_energy": "Be 82%, S 18%", "motion": "stretches Be–S"}, {"frequency_cm-1": 664, "symmetry": "A1 (∥ c)", "relative_intensity": 0, "raman_active": true, "kinetic_energy": "Be 80%, S 20%", "motion": "stretches Be–S"}, {"frequency_cm-1": 664, "symmetry": "A1 (∥ c)", "relative_intensity": 0, "raman_active": true, "kinetic_energy": "Be 80%, S 20%", "motion": "stretches Be–S"}, {"frequency_cm-1": 669, "symmetry": "A1 (∥ c)", "relative_intensity": 0, "raman_active": true, "kinetic_energy": "Be 79%, S 21%", "motion": "stretches Be–S"}, {"frequency_cm-1": 670, "symmetry": "A1 (∥ c)", "relative_intensity": 0, "raman_active": true, "kinetic_energy": "Be 79%, S 21%", "motion": "stretches Be–S"}, {"frequency_cm-1": 672, "symmetry": "A1 (∥ c)", "relative_intensity": 0, "raman_active": true, "kinetic_energy": "Be 78%, S 22%", "motion": "stretches Be–S"}, {"frequency_cm-1": 673, "symmetry": "A1 (∥ c)", "relative_intensity": 0, "raman_active": true, "kinetic_energy": "Be 78%, S 22%", "motion": "stretches Be–S"}]}, "structure": {"cell": {"a": 3.442, "c": 168.762}, "sites": [["Be", "3a", 0, 0, 0], ["Be", "3a", 0, 0, 0.0334], ["Be", "3a", 0, 0, 0.0668], ["Be", "3a", 0, 0, 0.1168], ["Be", "3a", 0, 0, 0.1668], ["Be", "3a", 0, 0, 0.2167], ["Be", "3a", 0, 0, 0.2667], ["Be", "3a", 0, 0, 0.3167], ["Be", "3a", 0, 0, 0.3834], ["Be", "3a", 0, 0, 0.4335], ["Be", "3a", 0, 0, 0.4834], ["Be", "3a", 0, 0, 0.5334], ["Be", "3a", 0, 0, 0.5834], ["Be", "3a", 0, 0, 0.6334], ["Be", "3a", 0, 0, 0.6834], ["Be", "3a", 0, 0, 0.7501], ["Be", "3a", 0, 0, 0.8001], ["Be", "3a", 0, 0, 0.8501], ["Be", "3a", 0, 0, 0.9001], ["Be", "3a", 0, 0, 0.95], ["S", "3a", 0, 0, 0.0125], ["S", "3a", 0, 0, 0.0459], ["S", "3a", 0, 0, 0.0793], ["S", "3a", 0, 0, 0.1293], ["S", "3a", 0, 0, 0.1793], ["S", "3a", 0, 0, 0.2292], ["S", "3a", 0, 0, 0.2792], ["S", "3a", 0, 0, 0.3292], ["S", "3a", 0, 0, 0.396], ["S", "3a", 0, 0, 0.446], ["S", "3a", 0, 0, 0.4959], ["S", "3a", 0, 0, 0.5459], ["S", "3a", 0, 0, 0.5959], ["S", "3a", 0, 0, 0.6458], ["S", "3a", 0, 0, 0.6959], ["S", "3a", 0, 0, 0.7626], ["S", "3a", 0, 0, 0.8126], ["S", "3a", 0, 0, 0.8626], ["S", "3a", 0, 0, 0.9125], ["S", "3a", 0, 0, 0.9625]], "relaxed_in": "r²SCAN", "starting_structure": "a guess, made by putting other elements into another crystal's structure, and relaxing or resizing it with learned potentials"}, "ground_state": {"method": "r²SCAN", "program": "dft", "energy_above_hull_meV_per_atom": 0, "magnetic_order": "none"}, "notes_on_the_results": {"notes": ["The Born charges, as means over directions and each element's atoms, are 1.66 for Be and −1.66 for S."]}, "run_times": {"this_property": ["r²SCAN DFPT Γ-point phonons, permittivity and Born charges with their ground state (40 atoms, 49 k-points, further k-points of its own for the field's response): 3.5 min on 16 vCPUs (AMD EPYC)."]}}